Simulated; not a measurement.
{"film": "amorphous In₂O₃", "defect": "one added O", "series": "Added O atoms in amorphous In₂O₃, from site to site", "method": "Plane-wave PAW DFT in our DFT code, at the one k-point (¼, ¼, ¼) and at the film's own fixed lattice. r²SCAN found the structures, with the middle of a smooth cutoff at 330 eV in the searches and then at 540 eV. HSE06, DD-PBE0 and HISS are single points at those structures, at 510 eV. DD-PBE0 has 1/ε∞ = 0.243 of exact exchange, by the film's calculated ε∞, and HISS is a double range-separated hybrid. An even number of electrons was relaxed without spin, and then tested for a lower magnetic state in r²SCAN, but in the hybrids only at a peroxide's saddles with a narrow gap. \"HSE06, relaxed\" is no single point, but has each structure converged again in HSE06. At each charge DFT relaxed starting structures about the site. Where a first round of those gave a form of the wanted sort, with an even number of electrons, a learned potential proposed more. The lowest form of that sort was taken, which needn't be the lowest in the cell. Where hops were searched, it then settled, step by step, into any lower minimum that it reaches with its charge kept, either over less than 0.2 eV or, if that minimum is no hop away, by a way no higher than its lowest hop. The film wasn't annealed about it. At −2 the added O is an oxide ion like the rest, and is taken to be the one that is left over when all O are matched to the perfect film's sites by the least movement. At 0 two O are bonded, as a peroxide. The first starts lay within about 3.5 Å of the chosen O, and were followed wherever they relaxed to. The charge −1, which has one hole within 4.2 Å of the added O, was searched from their forms. A single hole counts as trapped if two atoms have at least 0.45 of its spin in r²SCAN, by Hirshfeld's moments. r²SCAN tends to spread a hole, and to distort the film too little about it. It may find none where a hybrid would, and the hybrids' single points may bind one too weakly. That, or a missed form, would make the correlation energy U too low. So a hole was also relaxed in HSE06 directly, with the metals pushed back from one O near the defect, and the spin set there. It began from r²SCAN's lowest minimum, or from the form with no hole, and r²SCAN's starts may include its result. In \"HSE06, relaxed\", levels and comparisons between sites take the lower of the two forms, unless that hole went over 4.2 Å away. Where it's over 0.1 eV the lower, those comparisons leave out the other methods' values that involve this charge, as a film's means always do. They leave out those values in every method where HSE06's hole didn't stay at the defect, and r²SCAN's lies over 0.2 eV above one that spread or went elsewhere. A hop moves the defect by over 1.5 Å, or changes which anions are bonded to each other. It keeps its charge all the way, and in r²SCAN has a barrier back of at least 0.15 eV. Ways on which the charge leaves for a band weren't aimed at, and don't count. An oxide ion often moves by pushing on the next, so any O within 3 Å of it may make that move. But where the spare's own place moves no more than 1.5 Å, it's called a rearrangement, and isn't ranked among the ion's hops. A peroxide's paths were searched without spin, so a lower one on which its two holes part would be missed. A hop's barrier is r²SCAN's highest saddle over the start, with no zero-point energy or correction for images. Where it has several, those within 0.1 eV of that one were tested too, and some lower ones, as where its prefactor is large. So was every saddle at which a peroxide's bond is over 1.6 Å long, or shared with a third O, as the hybrids raise those. Its rate adds the waiting time over any of them that lengthens the wait by a quarter or more in some method. An untested one may still be the slowest. A rate is along that one way, and counts no time in any minimum but the start. A hop's end may fall further. A single hop may be undone, so these aren't the activation energies of diffusion. Climbing-image nudged elastic bands (NEBs) ran towards the likeliest neighbouring minima. A saddle was sought at each hump, and any that converged was relaxed down both sides, until saddles, or NEBs with no hump, joined the two ends, or a few rounds had run. The lowest hops found are given, with each sort of end in turn. Rates are from harmonic transition-state theory with quantum modes and no thermal expansion, times Skodje and Truhlar's tunnelling factor for a parabolic barrier. A prefactor is one saddle's rate divided by exp(−barrier/kT), so it includes the zero-point energy, which the barrier leaves out. Every method's rate has r²SCAN's prefactor, in which any other mode within 15 cm⁻¹ of zero counts as 15. The modes are the whole cell's, at the lower cutoff. Structures and charges are r²SCAN's. A way that was still unjoined after a few rounds of NEBs was dropped, unless those put it under every joined hop, in which case more were run. In, Ga and Zn count as bonded to O, F or N within 2.65, 2.35 and 2.5 Å, and to Cl within 0.35 more. Two anions are bonded within 2.1 Å, or 2.3 with Cl. A metal's count of O leaves out an added O₂. Its bond to O is broken or made if it passes that length by 0.15 Å on both sides.", "film's_making": "The film is modelled by 7 cubic, periodic and stoichiometric cells of 180 atoms, with no surface and no hydrogen of their own. A learned potential cooled each from a melt, at 30 K/ps from 1,900 to 700 K, at no pressure. Most compositions were cooled more slowly, but those like this one then tend to crystallise. 5 more of this film's cells were dropped for beginning to crystallise. r²SCAN relaxed the cells to zero pressure, though a cube keeps a shear stress of about 1 GPa, and aged them: it put a vacancy (neutral, and +2) or a proton at each O, or a hydride beside each metal atom, relaxed, undid that and relaxed again, and kept any form that was over 0.04 eV lower with no O–O or metal–metal bond. A wider search can still find lower ones. A sputtered or ALD film isn't made so, and its structure may differ.", "known_errors": "At 14 sites of seven such defects in two compositions, r²SCAN's search was repeated with about twice the starts and paths. Two, of F and Cl in an O's place, found lower starts and hadn't ended. Of the others' 14 lowest barriers, eight stayed within 0.05 eV, and six fell, by 3 to 23%, so a lower hop is often missed. Converged again in cells four times as large, in r²SCAN at the lower cutoff, 13 barriers moved by 0.06 eV (root mean square; 4% of their mean), and one of them by about 20%. Another, which moves 26 atoms, didn't converge there. At the same structures, 94 r²SCAN barriers, none of them O₂'s, differed in VASP by 0.05 eV (root mean square; 4% of their mean), and the oxide ion's by 9%. Against the RPA at the same structures, 131 barriers of F, Cl, N₂ and the oxide ion differed by 8% in r²SCAN, 4% in HSE06, 5% in DD-PBE0 and 14% in HISS (root mean squares, over their mean of 1.3 eV). But 31 of a peroxide were on average 5% under the RPA's in r²SCAN, and 28% over it in HSE06, 33% in DD-PBE0 and 55% in HISS. These defects' prefactors weren't tested, and nor was the harmonic approximation.", "lab_check": "We know of no measured barrier or rate that is surely this defect's, so these values are unchecked.", "cell": {"atoms": "In72 O108", "side_Å": 13.43, "film's_density_g/cm³": 6.77}, "site": "cell 5, site 153, an O that was chosen at random, apart from its cell's others", "charges": [{"charge": "−2", "start": {"it_is": "an oxide ion", "its_anions": [{"atom": "O", "its_metals_(and_how_many_O_each_has)": "In at 2.06 Å (5 O), In at 2.20 Å (5 O), In at 2.27 Å (6 O), In at 2.45 Å (6 O)", "Bader_charge_e": -1.31}]}, "other_charges'_lowest_forms,_with_electrons_at_the_conduction_edge": {"0": {"away_Å": 4.3, "over_this_start,_with_that_move_but_no_barrier_eV": {"r²SCAN": 0.49, "HSE06": 0.82, "DD-PBE0": 1.36, "HISS": 1.89, "HSE06, relaxed": 0.91}}, "−1": {"away_Å": 0.4, "over_this_start,_with_that_move_but_no_barrier_eV": {"r²SCAN": 0.41, "HSE06": 0.65, "DD-PBE0": 0.93, "HISS": 1.08, "HSE06, relaxed": 0.7}}}, "search": "22 relaxations at neighbouring places, 20 NEBs and 18 saddles, some of which may be the same", "hops": [{"hop": "the spare oxide ion moves on", "the_spare's_place_moves,_whichever_O_takes_it,_by_Å": 6.22, "saddles_on_the_way": 3, "film's_change": {"furthest_move": "O by 1.68 Å", "move_over_0.5_Å": "9 O and 1 In", "bonds_broken": "10 In–O", "bonds_made": "11 In–O"}, "saddle": {"its_unstable_mode_moves_most": "O", "moving_O's_metals": "In at 2.05 Å (5 O), In at 2.06 Å (6 O), In at 2.08 Å (5 O)", "atoms_within_3.5_Å_of_the_moving_O_xyz": "O 0.00 0.00 0.00; In -1.87 0.56 -0.63; In 1.25 -0.38 -1.59; In 1.00 -0.59 1.72; O 0.02 1.27 2.29; O -0.71 2.25 -1.16; O 2.52 -0.80 0.22; In 0.30 2.62 0.64; O -0.58 -0.37 -2.95; O 0.50 -2.68 1.55; O -2.65 -1.30 -1.13; O 0.40 -2.77 -1.62; O -2.96 1.31 1.01; O 2.05 1.48 -2.28", "imaginary_wavenumber_cm⁻¹": 51}, "end": {"it_is": "an oxide ion", "its_anions": [{"atom": "O", "its_metals_(and_how_many_O_each_has)": "In at 2.05 Å (5 O), In at 2.14 Å (6 O), In at 2.24 Å (6 O)", "Bader_charge_e": -1.3}]}, "end_over_the_start_eV": {"r²SCAN": 0.1, "HSE06": 0.19, "DD-PBE0": 0.19, "HISS": 0.34, "HSE06, relaxed": 0.2}, "barrier_eV": {"r²SCAN": 0.36}, "barrier's_range_across_methods": {"eV": 0.05, "percent_of_their_mean": 14}, "zero-point_change_eV": -0.01, "other_saddles_that_slow_it": [{"over_r²SCAN's_highest_eV": {"r²SCAN": -0.01, "HSE06": 0.08, "DD-PBE0": 0.08, "HISS": 0.2}, "imaginary_wavenumber_cm⁻¹": 25, "zero-point_change_eV": -0.04, "prefactor_THz": {"100 °C": 20.0, "250 °C": 18.0, "400 °C": 17.0}}, {"over_r²SCAN's_highest_eV": {"r²SCAN": -0.02, "HSE06": -0.04, "DD-PBE0": -0.04, "HISS": -0.11}, "imaginary_wavenumber_cm⁻¹": 127, "zero-point_change_eV": 0.0, "prefactor_THz": {"100 °C": 4.2, "250 °C": 4.3, "400 °C": 4.4}}], "rates": {"100 °C": {"prefactor_THz": 4.5, "log10_of_the_rate_per_second": {"r²SCAN": 7.6, "HSE06": 7.3, "DD-PBE0": 7.3, "HISS": 5.2}, "range_in_decades": 2.4}, "250 °C": {"prefactor_THz": 4.5, "log10_of_the_rate_per_second": {"r²SCAN": 8.9, "HSE06": 8.8, "DD-PBE0": 8.8, "HISS": 7.4}, "range_in_decades": 1.5}, "400 °C": {"prefactor_THz": 4.5, "log10_of_the_rate_per_second": {"r²SCAN": 9.7, "HSE06": 9.6, "DD-PBE0": 9.6, "HISS": 8.7}, "range_in_decades": 1.0}}, "notes": ["At the saddle, a run in relaxed HSE06 failed.", "Its rates count the other saddles given too, while the barrier and the prefactor beside them are those of r²SCAN's highest alone. A height over it is from single points at both saddles, as the search left them, with spin tested only at a narrow gap."]}, {"hop": "the spare oxide ion moves on", "the_spare's_place_moves,_whichever_O_takes_it,_by_Å": 10.18, "saddles_on_the_way": 2, "film's_change": {"furthest_move": "O by 2.67 Å", "move_over_0.5_Å": "8 O", "bonds_broken": "11 In–O", "bonds_made": "10 In–O"}, "saddle": {"its_unstable_mode_moves_most": "O", "moving_O's_metals": "In at 2.16 Å (6 O), In at 2.16 Å (6 O), In at 2.42 Å (6 O)", "atoms_within_3.5_Å_of_the_moving_O_xyz": "O 0.00 0.00 0.00; In -1.25 -0.98 -1.46; In 1.32 1.51 -0.81; In -1.58 1.82 0.13; O -0.49 1.40 -2.23; O -2.67 0.19 -0.47; O 0.70 -1.14 2.43; In 0.83 -2.55 0.77; O 2.49 1.19 0.98; O 0.45 -2.57 -1.38; O 0.09 3.02 0.14; In 1.24 0.93 2.59; In 2.16 -1.49 -2.06; O 2.70 -1.99 -0.02; O 2.59 0.48 -2.14", "imaginary_wavenumber_cm⁻¹": 74}, "end": {"it_is": "an oxide ion", "its_anions": [{"atom": "O", "its_metals_(and_how_many_O_each_has)": "In at 2.07 Å (5 O), In at 2.14 Å (6 O), In at 2.18 Å (6 O)", "Bader_charge_e": -1.3}]}, "end_over_the_start_eV": {"r²SCAN": 0.76, "HSE06": 0.78, "DD-PBE0": 0.78, "HISS": 0.82, "HSE06, relaxed": 0.78}, "barrier_eV": {"r²SCAN": 1.1, "HSE06": 1.14, "DD-PBE0": 1.14, "HISS": 1.25, "HSE06, relaxed": 1.14}, "barrier's_range_across_methods": {"eV": 0.15, "percent_of_their_mean": 13}, "zero-point_change_eV": -0.02, "rates": {"100 °C": {"prefactor_THz": 160.0, "log10_of_the_rate_per_second": {"r²SCAN": -0.6, "HSE06": -1.2, "DD-PBE0": -1.2, "HISS": -2.7, "HSE06, relaxed": -1.2}, "range_in_decades": 2.1}, "250 °C": {"prefactor_THz": 160.0, "log10_of_the_rate_per_second": {"r²SCAN": 3.6, "HSE06": 3.2, "DD-PBE0": 3.2, "HISS": 2.1, "HSE06, relaxed": 3.2}, "range_in_decades": 1.5}, "400 °C": {"prefactor_THz": 160.0, "log10_of_the_rate_per_second": {"r²SCAN": 6.0, "HSE06": 5.6, "DD-PBE0": 5.6, "HISS": 4.8, "HSE06, relaxed": 5.7}, "range_in_decades": 1.1}}}], "barriers_of_the_other_hops_that_were_found,_in_r²SCAN_at_the_lower_cutoff_eV": [1.53]}, {"charge": "0", "start": {"it_is": "a peroxide ion", "bonds": ["O–O at 1.474 Å"], "its_anions": [{"atom": "O", "its_metals_(and_how_many_O_each_has)": "In at 2.22 Å (5 O), In at 2.28 Å (6 O), In at 2.34 Å (7 O)", "Bader_charge_e": -0.73}, {"atom": "O", "its_metals_(and_how_many_O_each_has)": "In at 2.15 Å (6 O), In at 2.51 Å (7 O)", "Bader_charge_e": -0.68}]}, "other_charges'_lowest_forms,_with_electrons_at_the_conduction_edge": {"−1": {"away_Å": 4.4, "over_this_start,_with_that_move_but_no_barrier_eV": {"r²SCAN": -0.08, "HSE06": -0.16, "DD-PBE0": -0.43, "HISS": -0.81, "HSE06, relaxed": -0.21}}, "−2": {"away_Å": 4.3, "over_this_start,_with_that_move_but_no_barrier_eV": {"r²SCAN": -0.49, "HSE06": -0.82, "DD-PBE0": -1.36, "HISS": -1.89, "HSE06, relaxed": -0.91}}}, "search": "36 relaxations at neighbouring places, 19 NEBs and 20 saddles, some of which may be the same", "hops": [{"hop": "the O–O bond passes to another pair of O", "saddles_on_the_way": 2, "film's_change": {"furthest_move": "O by 2.01 Å", "move_over_0.5_Å": "2 O", "bonds_broken": "4 In–O", "bonds_made": "3 In–O"}, "saddle": {"its_unstable_mode_moves_most": "O", "bonds": ["O–O at 2.041 Å", "O–O at 1.857 Å"], "its_anions": [{"atom": "O", "its_metals_(and_how_many_O_each_has)": "In at 2.14 Å (6 O), In at 2.19 Å (5 O), In at 2.29 Å (6 O)", "Bader_charge_e": -1.08}, {"atom": "O", "its_metals_(and_how_many_O_each_has)": "In at 2.04 Å (5 O), In at 2.25 Å (6 O), In at 2.50 Å (7 O)", "Bader_charge_e": -0.97}, {"atom": "O", "its_metals_(and_how_many_O_each_has)": "In at 2.14 Å (6 O), In at 2.27 Å (7 O)", "Bader_charge_e": -0.67}], "moving_O's_metals": "In at 2.14 Å (6 O), In at 2.27 Å (7 O)", "atoms_within_3.5_Å_of_the_moving_O_xyz": "O 0.00 0.00 0.00; O 0.60 -0.89 1.51; O -0.37 0.61 -1.91; In 0.95 1.77 0.74; In 1.82 -1.19 -0.65; O 2.71 0.56 0.23; O 0.37 -2.40 -1.42; In -1.29 -1.37 2.11; In -0.84 -1.35 -2.78; In -1.05 2.62 -1.60; O 1.14 2.73 -1.32; O -0.82 3.08 0.61; O -3.00 -0.87 1.15; O 0.77 1.62 3.01", "imaginary_wavenumber_cm⁻¹": 322}, "end": {"it_is": "a peroxide ion", "bonds": ["O–O at 1.529 Å"], "its_anions": [{"atom": "O", "its_metals_(and_how_many_O_each_has)": "In at 2.16 Å (6 O), In at 2.29 Å (6 O), In at 2.61 Å (6 O)", "Bader_charge_e": -0.73}, {"atom": "O", "its_metals_(and_how_many_O_each_has)": "In at 2.13 Å (6 O), In at 2.21 Å (6 O)", "Bader_charge_e": -0.72}]}, "end_over_the_start_eV": {"r²SCAN": 0.57, "HSE06": 0.52, "DD-PBE0": 0.52, "HISS": 0.47, "HSE06, relaxed": 0.52}, "barrier_eV": {"r²SCAN": 1.06, "HSE06, relaxed": 1.42}, "barrier's_range_across_methods": {"eV": 0.68, "percent_of_their_mean": 48}, "zero-point_change_eV": -0.03, "rates": {"100 °C": {"prefactor_THz": 15.0, "log10_of_the_rate_per_second": {"r²SCAN": -1.1, "HSE06": -6.1, "DD-PBE0": -6.1, "HISS": -10.3, "HSE06, relaxed": -5.9}, "range_in_decades": 9.2}, "250 °C": {"prefactor_THz": 13.0, "log10_of_the_rate_per_second": {"r²SCAN": 2.9, "HSE06": -0.6, "DD-PBE0": -0.7, "HISS": -3.7, "HSE06, relaxed": -0.5}, "range_in_decades": 6.6}, "400 °C": {"prefactor_THz": 12.0, "log10_of_the_rate_per_second": {"r²SCAN": 5.2, "HSE06": 2.4, "DD-PBE0": 2.4, "HISS": 0.0, "HSE06, relaxed": 2.5}, "range_in_decades": 5.1}}}], "barriers_of_the_other_hops_that_were_found,_in_r²SCAN_at_the_lower_cutoff_eV": [1.38, 1.46, 1.6, 1.71, 1.87, 1.97, 1.97], "notes": ["In r²SCAN, HSE06, DD-PBE0, HISS and relaxed HSE06, another charge's lowest form lies under the top of every hop that was found, so it may sooner change its charge in a film that has free electrons. Doing so in place may take more."]}], "note_on_the_runs": "A run of rough relaxations has up to four, with the time of all and the steps of the longest.", "run_times": ["rough r²SCAN relaxations of a search, in our DFT code, 15 runs (181 atoms): 570 to 1,940 s each on 4 vCPUs (AMD EPYC, Intel Xeon).", "rough r²SCAN bands, with their saddles and descents, in our DFT code, 39 runs (181 atoms): 227 to 7,377 s each on 4 vCPUs (AMD EPYC, Intel Xeon).", "r²SCAN saddle search and single point, in our DFT code, 3 runs (181 atoms): 591 to 822 s each on 8 vCPUs (Intel Xeon).", "single points in HSE06, DD-PBE0, HISS, with the search for lower states, in our DFT code, 4 runs (181 atoms): 946 to 2,470 s each on 16 vCPUs (AMD EPYC, Intel Xeon).", "r²SCAN relaxation and single point, in our DFT code, 3 runs (181 atoms): 270 to 655 s each on 8 vCPUs (AMD EPYC, Intel Xeon).", "single points in HSE06, DD-PBE0, HISS, with the search for lower states, in our DFT code, 2 runs (181 atoms): 38 to 42 s each on one H100.", "HSE06 relaxation and single point, in our DFT code, 2 runs (181 atoms): 22 to 24 s each on one H100.", "the whole cell's rough r²SCAN force constants, by finite differences, in our DFT code, 4 runs (181 atoms): 16,452 to 26,315 s each on 4 vCPUs (AMD EPYC, Intel Xeon).", "HSE06 saddle search and single point, in our DFT code, 2 runs (181 atoms): 31 to 48 s each on one H100.", "HSE06 relaxation and single point, in our DFT code (181 atoms): 626 s on 16 vCPUs (Intel Xeon).", "the whole cell's rough r²SCAN force constants, by finite differences, in our DFT code, 3 runs (181 atoms): 213 to 252 s each on one H100.", "single points in r²SCAN, HSE06, DD-PBE0, HISS, with the search for lower states, in our DFT code, 3 runs (181 atoms): 45 to 61 s each on one H100."]}